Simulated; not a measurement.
{"material": "P-6m2 WC(10-11) on Pnma Sn₂S₃(001)", "family": "metals on semiconductors and insulators", "design": {"substrate": "Sn2S3", "film": "WC", "fit": 1}, "method": "One abrupt interface between two stoichiometric slabs in vacuum, at 0 K, with the film strained to the substrate. Indices are on the axes of each space group's standard setting. Each crystal was relaxed beforehand in r²SCAN+rVV10 in VASP. The learned potential PET-MAD ranked its faces and endings, and with D3 chose the arrangement, and but for magnetic metals and some other magnets set the film's thinning and inner displacements and each slab's far face, which DFT holds as they are. r²SCAN+rVV10 in our DFT code (PAW, 480 eV, dipole correction) relaxed up to 6 Å on each side of the interface, and the same atoms of each slab alone, for up to three pairs of endings. The values are those of the pair with the highest work of separation less the cost of its two cuts, which is the potential's less what the bare slabs gain in DFT. Band edges are those of the unstrained bulk crystals in HSE06, plus any spin–orbit shift from r²SCAN in VASP, lined up by the atoms' potentials in each slab's middle, and followed to the interface along any field there.", "check_against_measurements": {"summary": "The barriers were compared with published measurements on 249 pairs, whatever face was measured and with a pair's two barriers related by its measured gap, and were 0.45 eV off for electrons and 0.53 for holes (root mean square), with the largest misses on wide gaps. Their differences between two substrates under one metal beat predicting none, though for electrons only narrowly without the gaps of over 5 eV, but those between two metals on one substrate didn't: they were 0.44 eV off against 0.38, though 70% of those measured at 0.2 eV or more had the right sign. The works were compared with those of 62 pairs, mostly from liquid drops on ceramics or glass and then raised by 28% (the median by which the solid metals' calculated surface energies exceed their liquids' measured surface tensions), and were 0.76 J/m² too high on average, most of all on nitrides, SiC and diamond, and their differences were worse than predicting none (1.04 against 0.54 J/m²). The dipole is unchecked. Where two metals' barriers were calculated to differ by 0.65 eV or more, the measured difference was typically a third of that, so a ranking of metals is the calculation's, and may not hold in real contacts. The 25 electron barriers that were calculated at 0.6 eV or less, with 1.5 eV or more for holes, were 0.5 eV too low on average. About a fifth of the library was added after this comparison: most of its magnets, ordered alloys and semimetals, every crystal of over 24 atoms, and those with Pr, Nd or a noble gas. Eleven electron barriers with those metals, seven of them Cr's, were then 0.77 eV off, or 0.43 without Cr on BN, which was 2.2 eV too low. Three more were stopped unfinished.", "properties": {"electron barrier": {"bar": "missed, with an error in a change of substrate of 0.63 eV, against a bar of 0.40 and 1.31 for predicting no change", "least_change_taken_as_resolved": "0.65 eV"}, "hole barrier": {"bar": "missed, with an error in a change of substrate of 0.80 eV, against a bar of 0.40 and 1.71 for predicting no change", "least_change_taken_as_resolved": "0.8 eV"}}, "failed": {"a barrier's change between two metals on one substrate": "an error of 0.44 eV, against a bar of 0.40 and 0.38 for predicting no change", "work of separation": "an error in a change of 1.04 J/m², against a bar of 0.45 and 0.54 for predicting no change"}}, "known_limit": "Against measurements of liquid metals on crystals with a gap, this method's works of separation did worse than predicting no change. They are those of ideal, clean faces, and can be many times the measured ones, above all on diamond, SiC and nitrides.", "warnings": ["Nothing tests how far the two crystals would react in time, or whether this interface could be grown. Other faces, endings or oxygen contents can give very different values."], "caution": "Some of these results are doubtful; see the notes after them.", "substrate": {"formula": "Sn2S3", "space_group": "Pnma", "lattice_lengths_A": [8.954, 3.755, 14.103], "face": "(001)", "cells_in_the_ending": 1, "outer_planes_before_relaxing": "S, Sn at 0.6 Å, S at 1.5 Å, Sn at 2.3 Å", "on_the_relaxed_bare_face": "each element's outermost atom lies at a depth of 0.0 Å for S and 0.7 Å for Sn", "hse06_gap_eV": 1.22, "r2scan_rvv10_gap_without_spin_orbit_coupling_eV": 0.81, "spin_orbit_coupling_included": true, "bare_ionisation_energy_eV": 5.61, "bare_electron_affinity_eV": 4.39}, "film": {"formula": "WC", "space_group": "P-6m2", "lattice_lengths_A": [2.905, 2.905, 2.833], "face": "(10-11)", "cells_in_the_ending": 1, "outer_planes_before_relaxing": "W, C at 0.3 Å, W at 1.9 Å, C at 2.2 Å", "on_the_relaxed_bare_face": "each element's outermost atom lies at a depth of 0.0 Å for W and 0.2 Å for C", "note": "The lattice lengths are the unstrained crystal's, and the bare levels the strained film's.", "bare_work_function_eV": 4.18}, "fit": "6 cells of WC(10-11) on 2 of Sn₂S₃(001), with [10-1-2] along [010], in 67.3 Å² and 164 atoms; the film is strained by +2.8% and −0.9% in the plane and −0.4% along its normal", "values": {"electron_barrier_eV": 0.81, "hole_barrier_eV": 0.41, "work_of_separation_J_per_m2": 2.33, "shortest_distance_across_A": 2.33, "interface_dipole_eV": -1.02}, "standard_errors": {}, "definitions": {"electron_barrier_eV": "The substrate's conduction edge less the Fermi level.", "hole_barrier_eV": "The Fermi level less the substrate's valence edge.", "work_of_separation_J_per_m2": "The energy to part the interface into two relaxed slabs, with the film still strained.", "shortest_distance_across_A": "The shortest distance between an atom of the substrate and one of the film.", "interface_dipole_eV": "How far joining raises the film's levels against the substrate's, from where a common vacuum level puts them."}, "search": ["the learned potential PET-MAD, with D3's dispersion, relaxed 32 placings, and has a work of separation of 2.32 J/m² for this one", "Sn₂S₃ ends, before relaxing and in one cell of its face, in S, Sn at 0.6 Å, S at 1.5 Å, Sn at 2.3 Å", "WC ends, before relaxing and in one cell of its face, in W, C at 0.3 Å, W at 1.9 Å, C at 2.2 Å"], "other_endings": [], "bonding": "shortest distance across 2.33 Å (W–S, the film's atom first); contacts within 1.17 times their covalent radii and 0.7 Å of both atoms' shortest: W–S 11.9 per nm² at 2.33–2.47 Å, W–Sn 3.0 per nm² at 2.88–2.97 Å", "structure": {"cell_A": [[7.51, 0.0, 0.0], [0.0, 8.954, 0.0], [0.0, 0.0, 53.76]], "symbols": "S Sn S Sn S S Sn S Sn S S Sn S Sn S S Sn S Sn S S Sn S Sn S S Sn S Sn S S Sn S Sn S S Sn S Sn S S Sn S Sn S S Sn S Sn S S Sn S Sn S S Sn S Sn S S Sn S Sn S S Sn S Sn S S Sn S Sn S S Sn S Sn S C W C W C W C W C W C W C W C W C W C W C W C W C W C W C W C W C W C W C W C W C W C W C W C W C W C W C W C W C W C W C W C W C W C W C W C W C W C W C W C W C W C W", "substrate_atoms": 80, "positions_from_the_learned_potential_A": [[2.81, 7.04, 6.68], [0.94, 8.74, 7.39], [0.93, 4.22, 8.15], [2.81, 5.85, 8.88], [2.81, 1.44, 9.66], [0.94, 7.45, 9.69], [0.94, 3.03, 10.41], [2.82, 4.66, 11.17], [2.82, 0.17, 12.06], [0.94, 1.92, 12.67], [0.94, 6.39, 13.74], [2.82, 4.65, 14.36], [2.82, 0.18, 15.23], [0.94, 7.49, 16.0], [0.94, 3.02, 16.68], [2.82, 5.93, 16.79], [2.82, 1.46, 17.47], [0.94, 8.78, 18.23], [0.94, 4.31, 19.11], [2.82, 2.56, 19.73], [2.82, 7.04, 20.79], [0.94, 8.78, 21.41], [0.94, 4.3, 22.28], [2.82, 5.94, 23.05], [2.82, 1.45, 23.73], [0.94, 7.5, 23.84], [0.94, 3.01, 24.52], [2.82, 4.65, 25.29], [2.82, 0.17, 26.16], [0.94, 1.92, 26.78], [0.94, 6.39, 27.84], [2.82, 4.65, 28.46], [2.8, 0.35, 29.1], [0.94, 7.77, 30.02], [0.93, 3.18, 30.73], [2.84, 5.89, 31.53], [2.94, 1.67, 31.41], [0.9, 7.56, 33.73], [0.96, 4.74, 32.82], [4.67, 3.11, 33.68], [6.57, 7.04, 6.68], [4.69, 8.74, 7.39], [4.69, 4.22, 8.15], [6.57, 5.85, 8.88], [6.57, 1.44, 9.66], [4.69, 7.45, 9.69], [4.69, 3.03, 10.41], [6.57, 4.66, 11.17], [6.57, 0.17, 12.06], [4.69, 1.92, 12.67], [4.69, 6.39, 13.74], [6.57, 4.65, 14.36], [6.57, 0.18, 15.23], [4.69, 7.49, 16.0], [4.69, 3.02, 16.68], [6.57, 5.93, 16.79], [6.57, 1.46, 17.47], [4.69, 8.78, 18.23], [4.69, 4.31, 19.11], [6.57, 2.56, 19.73], [6.57, 7.04, 20.79], [4.69, 8.78, 21.41], [4.69, 4.3, 22.28], [6.57, 5.94, 23.05], [6.57, 1.45, 23.73], [4.69, 7.5, 23.84], [4.69, 3.01, 24.52], [6.57, 4.65, 25.29], [6.57, 0.17, 26.16], [4.69, 1.92, 26.78], [4.69, 6.39, 27.84], [6.57, 4.65, 28.46], [6.61, 0.36, 29.08], [4.71, 7.81, 29.97], [4.68, 3.15, 30.34], [6.57, 5.84, 31.54], [6.42, 1.67, 31.39], [4.72, 8.95, 33.68], [4.7, 5.95, 33.11], [0.91, 1.66, 33.74], [0.44, 4.58, 47.08], [6.44, 3.09, 46.79], [5.89, 4.58, 45.25], [0.53, 4.58, 44.95], [0.01, 3.09, 43.36], [5.93, 4.58, 43.05], [5.42, 3.09, 41.49], [0.07, 3.09, 41.17], [7.07, 4.58, 39.61], [5.47, 3.09, 39.29], [1.22, 3.08, 37.72], [7.11, 4.58, 37.4], [6.62, 3.09, 35.92], [5.02, 1.58, 35.48], [4.2, 6.07, 47.08], [2.69, 4.58, 46.79], [2.13, 6.07, 45.25], [4.28, 6.07, 44.95], [3.77, 4.58, 43.36], [2.18, 6.07, 43.05], [1.66, 4.58, 41.49], [3.82, 4.58, 41.17], [3.31, 6.07, 39.61], [1.71, 4.58, 39.29], [4.96, 4.57, 37.74], [3.36, 6.07, 37.4], [2.84, 4.59, 35.88], [1.24, 3.12, 35.52], [0.44, 7.57, 47.08], [6.44, 6.08, 46.79], [5.89, 7.56, 45.25], [0.53, 7.57, 44.95], [0.01, 6.07, 43.36], [5.93, 7.57, 43.05], [5.42, 6.07, 41.49], [0.07, 6.07, 41.17], [7.07, 7.56, 39.61], [5.47, 6.07, 39.3], [1.21, 6.08, 37.72], [7.11, 7.56, 37.39], [6.6, 6.06, 35.89], [5.01, 4.57, 35.56], [4.2, 0.1, 47.08], [2.69, 7.57, 46.79], [2.13, 0.1, 45.25], [4.28, 0.1, 44.95], [3.77, 7.56, 43.36], [2.18, 0.1, 43.05], [1.66, 7.57, 41.49], [3.82, 7.56, 41.17], [3.31, 0.1, 39.61], [1.71, 7.57, 39.29], [4.97, 7.57, 37.74], [3.36, 0.1, 37.39], [2.87, 7.55, 35.93], [1.25, 6.07, 35.53], [0.44, 1.6, 47.08], [6.44, 0.11, 46.79], [5.89, 1.6, 45.25], [0.53, 1.6, 44.95], [0.01, 0.1, 43.36], [5.93, 1.6, 43.05], [5.42, 0.1, 41.49], [0.07, 0.1, 41.17], [7.07, 1.59, 39.6], [5.47, 0.1, 39.29], [1.22, 0.1, 37.73], [7.11, 1.6, 37.39], [6.62, 0.11, 35.93], [5.0, 7.55, 35.54], [4.2, 3.09, 47.08], [2.69, 1.6, 46.79], [2.13, 3.09, 45.25], [4.28, 3.09, 44.95], [3.77, 1.6, 43.36], [2.18, 3.09, 43.05], [1.66, 1.6, 41.49], [3.82, 1.6, 41.17], [3.31, 3.09, 39.6], [1.71, 1.6, 39.29], [4.97, 1.59, 37.72], [3.36, 3.09, 37.38], [2.88, 1.59, 35.91], [1.26, 0.11, 35.5]], "relaxed_positions_A": [[2.81, 7.04, 6.68], [0.94, 8.74, 7.39], [0.93, 4.22, 8.15], [2.81, 5.85, 8.88], [2.81, 1.44, 9.66], [0.94, 7.45, 9.69], [0.94, 3.03, 10.41], [2.82, 4.66, 11.17], [2.82, 0.17, 12.06], [0.94, 1.92, 12.67], [0.94, 6.39, 13.74], [2.82, 4.65, 14.36], [2.82, 0.18, 15.23], [0.94, 7.49, 16.0], [0.94, 3.02, 16.68], [2.82, 5.93, 16.79], [2.82, 1.46, 17.47], [0.94, 8.78, 18.23], [0.94, 4.31, 19.11], [2.82, 2.56, 19.73], [2.82, 7.04, 20.79], [0.94, 8.78, 21.41], [0.94, 4.3, 22.28], [2.82, 5.94, 23.05], [2.82, 1.45, 23.73], [0.94, 7.5, 23.84], [0.94, 3.01, 24.52], [2.82, 4.65, 25.29], [2.82, 0.17, 26.16], [0.94, 1.92, 26.78], [0.94, 6.39, 27.84], [2.82, 4.65, 28.46], [2.75, 0.36, 29.06], [0.91, 7.8, 30.04], [0.86, 3.21, 30.8], [2.78, 5.78, 31.63], [2.89, 1.64, 31.38], [0.97, 7.53, 33.83], [0.83, 4.73, 32.88], [4.71, 3.13, 33.78], [6.57, 7.04, 6.68], [4.69, 8.74, 7.39], [4.69, 4.22, 8.15], [6.57, 5.85, 8.88], [6.57, 1.44, 9.66], [4.69, 7.45, 9.69], [4.69, 3.03, 10.41], [6.57, 4.66, 11.17], [6.57, 0.17, 12.06], [4.69, 1.92, 12.67], [4.69, 6.39, 13.74], [6.57, 4.65, 14.36], [6.57, 0.18, 15.23], [4.69, 7.49, 16.0], [4.69, 3.02, 16.68], [6.57, 5.93, 16.79], [6.57, 1.46, 17.47], [4.69, 8.78, 18.23], [4.69, 4.31, 19.11], [6.57, 2.56, 19.73], [6.57, 7.04, 20.79], [4.69, 8.78, 21.41], [4.69, 4.3, 22.28], [6.57, 5.94, 23.05], [6.57, 1.45, 23.73], [4.69, 7.5, 23.84], [4.69, 3.01, 24.52], [6.57, 4.65, 25.29], [6.57, 0.17, 26.16], [4.69, 1.92, 26.78], [4.69, 6.39, 27.84], [6.57, 4.65, 28.46], [6.57, 0.36, 29.07], [4.66, 7.83, 29.95], [4.64, 3.15, 30.38], [6.45, 5.86, 31.67], [6.37, 1.63, 31.4], [4.71, 8.89, 33.78], [4.58, 5.95, 33.2], [0.94, 1.68, 33.83], [0.5, 4.57, 47.16], [6.49, 3.08, 46.87], [5.94, 4.57, 45.33], [0.58, 4.57, 45.03], [0.07, 3.08, 43.44], [5.98, 4.57, 43.13], [5.47, 3.08, 41.57], [0.12, 3.08, 41.25], [7.12, 4.57, 39.69], [5.52, 3.07, 39.38], [1.27, 3.06, 37.82], [7.16, 4.57, 37.5], [6.67, 3.07, 36.04], [5.07, 1.56, 35.61], [4.25, 6.06, 47.16], [2.74, 4.57, 46.87], [2.18, 6.06, 45.33], [4.33, 6.06, 45.03], [3.82, 4.57, 43.44], [2.23, 6.06, 43.13], [1.71, 4.57, 41.57], [3.87, 4.57, 41.25], [3.37, 6.06, 39.69], [1.77, 4.57, 39.38], [5.03, 4.56, 37.83], [3.41, 6.06, 37.5], [2.87, 4.58, 35.98], [1.29, 3.09, 35.65], [0.5, 7.55, 47.16], [6.49, 6.06, 46.87], [5.94, 7.55, 45.33], [0.58, 7.55, 45.03], [0.07, 6.06, 43.44], [5.98, 7.55, 43.13], [5.47, 6.06, 41.57], [0.12, 6.06, 41.25], [7.12, 7.56, 39.7], [5.52, 6.06, 39.38], [1.27, 6.08, 37.83], [7.17, 7.55, 37.49], [6.64, 6.05, 35.98], [5.06, 4.55, 35.68], [4.25, 0.09, 47.16], [2.74, 7.56, 46.87], [2.18, 0.09, 45.33], [4.33, 0.09, 45.03], [3.82, 7.55, 43.44], [2.23, 0.09, 43.13], [1.71, 7.55, 41.57], [3.87, 7.55, 41.25], [3.37, 0.09, 39.7], [1.76, 7.56, 39.38], [5.03, 7.57, 37.83], [3.41, 0.09, 37.49], [2.92, 7.55, 36.06], [1.3, 6.08, 35.66], [0.5, 1.58, 47.16], [6.49, 0.09, 46.87], [5.94, 1.58, 45.33], [0.58, 1.58, 45.03], [0.07, 0.09, 43.44], [5.98, 1.58, 43.13], [5.47, 0.09, 41.57], [0.12, 0.09, 41.25], [7.12, 1.58, 39.7], [5.52, 0.1, 39.38], [1.27, 0.09, 37.83], [7.16, 1.58, 37.49], [6.68, 0.1, 36.04], [5.06, 7.55, 35.67], [4.25, 3.08, 47.16], [2.74, 1.59, 46.87], [2.18, 3.08, 45.33], [4.33, 3.08, 45.03], [3.82, 1.58, 43.44], [2.23, 3.08, 43.13], [1.71, 1.58, 41.57], [3.87, 1.58, 41.25], [3.36, 3.07, 39.69], [1.76, 1.58, 39.38], [5.03, 1.58, 37.82], [3.41, 3.07, 37.48], [2.93, 1.58, 36.03], [1.32, 0.1, 35.62]], "largest_force_eV_per_A": 0.04}, "notes_on_the_results": {"warnings": ["The joined cell has rearranged, moving an atom of S in Sn₂S₃ by 2.1 Å, and another search could end elsewhere.", "The crystals have begun to react or mix, and the values include that. These atoms have lost at least half of their shortest bonds to their own crystal, and are bonded to the other: 3 S of Sn₂S₃ (from Sn to W)."]}, "run_times": ["structure search with the learned potential PET-MAD and D3 (164 atoms): 483 s on 16 vCPUs (AMD EPYC).", "r²SCAN+rVV10 potentials and edges of a bulk crystal in our DFT code (20 atoms): 20 s on 16 vCPUs (AMD EPYC).", "HSE06 band edges of a bulk crystal in our DFT code (20 atoms): 7 s on 60 vCPUs (AMD EPYC).", "r²SCAN+rVV10 relaxation of a slab in our DFT code, 3 runs (80 to 164 atoms): 50 to 406 s each on 16 vCPUs (AMD EPYC).", "r²SCAN+rVV10 single point of a slab in our DFT code, 3 runs (80 to 164 atoms): 57 to 470 s each on 16 vCPUs (AMD EPYC)."]}